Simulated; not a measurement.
{"material": "P-3m1 CaI₂(0001) on Pmc2₁ ScAlN₂(100) [wurtzite (11-20)]", "family": "junctions of semiconductors and insulators", "design": {"substrate": "ScAlN2", "film": "CaI2", "fit": 1}, "method": "One abrupt interface between two stoichiometric slabs in vacuum, at 0 K, with the film strained to the substrate. Indices are on the axes of each space group's standard setting. Each crystal was relaxed beforehand in r²SCAN+rVV10 in VASP. The learned potential PET-MAD ranked its faces and endings, and with D3 chose the arrangement, and but for magnetic metals and some other magnets set the film's thinning and inner displacements and each slab's far face, which DFT holds as they are. r²SCAN+rVV10 in our DFT code (PAW, 480 eV, dipole correction) relaxed up to 6 Å on each side of the interface, and the same atoms of each slab alone, for up to three pairs of endings. The values are those of the pair with the highest work of separation less the cost of its two cuts, which is the potential's less what the bare slabs gain in DFT. Band edges are those of the unstrained bulk crystals in HSE06, plus any spin–orbit shift from r²SCAN in VASP, lined up by the atoms' potentials in each slab's middle, and followed to the interface along any field there.", "check_against_measurements": {"summary": "The valence offsets were compared with published measurements on 103 pairs, whatever face was measured, and the conduction offsets on 40, many of them derived from measured gaps. They were 0.91 and 0.93 eV off (root mean square). Half of the valence offsets were within 0.38 eV, but 19 missed by over 1 eV, and the worst by 3.9 eV. Sorted afterwards, those with a face that is said to be made neutral by a partly filled plane, or with a warning of a field, did no better than predicting no change, and those with a gap of over 6 eV were about 1.2 eV off. The work and the dipole are unchecked. About a fifth of the library was added after this comparison: most of its magnets, ordered alloys and semimetals, every crystal of over 24 atoms, and those with Pr, Nd or a noble gas.", "properties": {"valence offset": {"bar": "missed, with a mean error in a change of 0.92 eV, against a bar of 0.35 and 1.76 for predicting no change", "least_change_taken_as_resolved": "0.95 eV"}, "conduction offset": {"bar": "missed, with a mean error in a change of 0.70 eV, against a bar of 0.35 and 1.42 for predicting no change", "least_change_taken_as_resolved": "0.95 eV"}}}, "warnings": ["Under this face, ScAlN₂'s ordered cell has planes with unlike shares of Sc and Al, where a random alloy's are alike. So its bare levels and the values belong to this ordering and ending, and needn't be the alloy's.", "ScAlN₂ is a small ordered cell, which stands for a crystal whose mixed atoms are usually disordered. Its gap and band edges may differ from a random one's by a few tenths of an eV.", "Nothing tests how far the two crystals would react in time, or whether this interface could be grown. Other faces, endings or oxygen contents can give very different values."], "caution": "Some of these results are doubtful; see the notes after them.", "substrate": {"formula": "ScAlN2", "space_group": "Pmc2_1", "lattice_lengths_A": [3.322, 5.916, 4.934], "face": "(100)", "cells_in_the_ending": 1, "outer_planes_before_relaxing": "Sc₂N₂, Al₂N₂ at 1.7 Å", "on_the_relaxed_bare_face": "each element's outermost atom lies at a depth of 0.0 Å for Sc, 0.1 Å for N and 1.7 Å for Al", "hse06_gap_eV": 4.21, "r2scan_rvv10_gap_without_spin_orbit_coupling_eV": 3.37, "spin_orbit_coupling_included": false, "bare_ionisation_energy_eV": 3.92, "bare_electron_affinity_eV": -0.29}, "film": {"formula": "CaI2", "space_group": "P-3m1", "lattice_lengths_A": [4.473, 4.473, 6.988], "face": "(0001)", "cells_in_the_ending": 1, "outer_planes_before_relaxing": "I, Ca at 1.8 Å", "on_the_relaxed_bare_face": "each element's outermost atom lies at a depth of 0.0 Å for I and 1.8 Å for Ca", "note": "The lattice lengths are the unstrained crystal's, and the bare levels the strained film's.", "hse06_gap_eV": 4.28, "r2scan_rvv10_gap_without_spin_orbit_coupling_eV": 3.91, "spin_orbit_coupling_included": true, "bare_ionisation_energy_eV": 6.76, "bare_electron_affinity_eV": 2.48}, "fit": "7 cells of CaI₂(0001) on 4 of ScAlN₂(100), with [41-50] along [01-2], in 116.7 Å² and 255 atoms; the film is strained by +0.0% and −3.7% in the plane and +1.7% along its normal", "values": {"valence_offset_eV": -3.1, "conduction_offset_eV": -3.03, "work_of_separation_J_per_m2": 0.31, "shortest_distance_across_A": 3.21, "interface_dipole_eV": -0.27, "alignment": "staggered (type II), with the lower conduction edge in CaI₂ and the higher valence edge in ScAlN₂"}, "standard_errors": {}, "definitions": {"valence_offset_eV": "The film's valence edge less the substrate's.", "conduction_offset_eV": "The film's conduction edge less the substrate's.", "work_of_separation_J_per_m2": "The energy to part the interface into two relaxed slabs, with the film still strained.", "shortest_distance_across_A": "The shortest distance between an atom of the substrate and one of the film.", "interface_dipole_eV": "How far joining raises the film's levels against the substrate's, from where a common vacuum level puts them."}, "search": ["the learned potential PET-MAD, with D3's dispersion, relaxed 32 placings of 2 pairs of endings, and has a work of separation of 0.45 J/m² for this one", "ScAlN₂ ends, before relaxing and in one cell of its face, in Sc₂N₂, Al₂N₂ at 1.7 Å", "CaI₂ ends, before relaxing and in one cell of its face, in I, Ca at 1.8 Å", "ScAlN₂'s indices are on its ordered cell's axes, and its (100) is the (11-20) face of its parent wurtzite"], "other_endings": ["in the same DFT with ScAlN₂ ending in Al₂N₂, Sc₂N₂ at 1.7 Å, which ranks 0.05 J/m² behind: valence offset −0.52 eV, conduction offset −0.45 eV, dipole −0.60 eV and work of separation 0.26 J/m², with a bare ionisation energy of 6.84 eV for ScAlN₂ and I–Al nearest across (its joined cell's furthest atom, of Al, moved 0.38 Å)"], "bonding": "shortest distance across 3.21 Å (I–Sc, the film's atom first); contacts within 1.17 times their covalent radii and 0.7 Å of both atoms' shortest: I–Sc 5.1 per nm² at 3.21–3.45 Å", "structure": {"cell_A": [[9.868, 5.916, 0.0], [-9.868, 5.916, 0.0], [0.0, 0.0, 53.76]], "symbols": "Al Al N N Sc Sc N N Al Al N N Sc Sc N N Al Al N N Sc Sc N N Al Al N N Sc Sc N N Al Al N N Sc Sc N N Al Al N N Sc Sc N N Al Al N N Sc Sc N N Al Al N N Sc Sc N N Al Al N N Sc Sc N N Al Al N N Sc Sc N N Al Al N N Sc Sc N N Al Al N N Sc Sc N N Al Al N N Sc Sc N N Al Al N N Sc Sc N N Al Al N N Sc Sc N N Al Al N N Sc Sc N N Al Al N N Sc Sc N N Al Al N N Sc Sc N N Al Al N N Sc Sc N N Al Al N N Sc Sc N N Al Al N N Sc Sc N N Al Al N N Sc Sc N N Al Al N N Sc Sc N N Al Al N N Sc Sc N N I Ca I I Ca I I Ca I I Ca I I Ca I I Ca I I Ca I I Ca I I Ca I I Ca I I Ca I I Ca I I Ca I I Ca I I Ca I I Ca I I Ca I I Ca I I Ca I I Ca I I Ca I", "substrate_atoms": 192, "positions_from_the_learned_potential_A": [[-2.3, 9.6, 7.6], [-4.77, 8.14, 7.6], [-0.55, 9.75, 7.3], [-3.02, 8.0, 7.3], [-0.01, 10.83, 8.91], [-2.48, 6.92, 8.91], [7.07, 4.82, 9.0], [-0.34, 7.02, 9.0], [-2.38, 9.81, 10.65], [-4.85, 7.94, 10.65], [-0.5, 9.72, 10.6], [-2.96, 8.03, 10.6], [-0.0, 10.79, 12.28], [-2.47, 6.95, 12.28], [7.09, 4.83, 12.28], [-0.31, 7.0, 12.28], [-2.38, 9.82, 13.94], [-4.84, 7.93, 13.94], [-0.5, 9.7, 13.94], [-2.96, 8.05, 13.94], [-0.0, 10.79, 15.6], [-2.47, 6.95, 15.6], [7.09, 4.83, 15.6], [-0.31, 7.0, 15.6], [-2.38, 9.82, 17.26], [-4.84, 7.93, 17.26], [-0.5, 9.7, 17.26], [-2.96, 8.05, 17.26], [-0.0, 10.79, 18.92], [-2.47, 6.95, 18.92], [7.09, 4.83, 18.92], [-0.31, 7.0, 18.92], [-2.38, 9.82, 20.59], [-4.84, 7.93, 20.59], [-0.5, 9.7, 20.59], [-2.96, 8.05, 20.59], [-0.01, 10.79, 22.26], [-2.48, 6.95, 22.26], [7.09, 4.83, 22.21], [-0.32, 7.0, 22.21], [-2.41, 9.84, 23.9], [-4.88, 7.9, 23.9], [-0.52, 9.69, 23.94], [-2.99, 8.04, 23.96], [-0.04, 10.83, 25.59], [-2.47, 6.91, 25.6], [7.01, 4.97, 25.4], [-0.39, 6.84, 25.39], [2.63, 3.69, 7.6], [0.17, 2.23, 7.6], [4.38, 3.84, 7.3], [1.92, 2.08, 7.3], [4.92, 4.91, 8.91], [-7.41, 6.92, 8.91], [2.13, 4.82, 9.0], [-5.27, 7.02, 9.0], [2.55, 3.89, 10.65], [0.09, 2.03, 10.65], [4.44, 3.8, 10.6], [1.97, 2.11, 10.6], [4.93, 4.88, 12.28], [-7.4, 6.95, 12.28], [2.16, 4.83, 12.28], [-5.24, 7.0, 12.28], [2.56, 3.9, 13.94], [0.09, 2.01, 13.94], [4.44, 3.78, 13.94], [1.97, 2.13, 13.94], [4.93, 4.88, 15.6], [-7.4, 6.95, 15.6], [2.16, 4.83, 15.6], [-5.24, 7.0, 15.6], [2.56, 3.9, 17.26], [0.09, 2.01, 17.26], [4.44, 3.78, 17.26], [1.97, 2.13, 17.26], [4.93, 4.88, 18.92], [-7.4, 6.95, 18.92], [2.16, 4.83, 18.92], [-5.24, 7.0, 18.92], [2.56, 3.9, 20.59], [0.09, 2.01, 20.59], [4.44, 3.78, 20.59], [1.97, 2.13, 20.59], [4.93, 4.88, 22.26], [-7.41, 6.95, 22.26], [2.15, 4.83, 22.21], [-5.25, 7.0, 22.21], [2.53, 3.93, 23.9], [0.04, 1.99, 23.9], [4.42, 3.79, 23.94], [1.94, 2.14, 23.93], [4.93, 4.89, 25.59], [-7.46, 6.95, 25.59], [2.08, 4.94, 25.41], [-5.37, 6.89, 25.41], [2.63, 9.6, 7.6], [0.17, 8.14, 7.6], [-5.48, 3.84, 7.3], [1.92, 8.0, 7.3], [-4.95, 4.91, 8.91], [2.46, 6.92, 8.91], [-7.74, 4.82, 9.0], [4.6, 7.02, 9.0], [2.55, 9.81, 10.65], [0.09, 7.94, 10.65], [-5.43, 3.8, 10.6], [1.97, 8.03, 10.6], [-4.94, 4.88, 12.28], [2.46, 6.95, 12.28], [-7.71, 4.83, 12.28], [4.63, 7.0, 12.28], [2.56, 9.82, 13.94], [0.09, 7.93, 13.94], [-5.43, 3.78, 13.94], [1.97, 8.05, 13.94], [-4.94, 4.88, 15.6], [2.46, 6.95, 15.6], [-7.71, 4.83, 15.6], [4.63, 7.0, 15.6], [2.56, 9.82, 17.26], [0.09, 7.93, 17.26], [-5.43, 3.78, 17.26], [1.97, 8.05, 17.26], [-4.94, 4.88, 18.92], [2.46, 6.95, 18.92], [-7.71, 4.83, 18.92], [4.63, 7.0, 18.92], [2.56, 9.82, 20.59], [0.09, 7.93, 20.59], [-5.43, 3.78, 20.59], [1.97, 8.05, 20.59], [-4.95, 4.88, 22.26], [2.46, 6.95, 22.26], [-7.72, 4.83, 22.21], [4.62, 7.0, 22.21], [2.51, 9.84, 23.9], [0.06, 7.9, 23.9], [-5.47, 3.79, 23.95], [1.95, 8.04, 23.94], [-5.0, 4.93, 25.59], [2.45, 6.91, 25.59], [-7.82, 4.98, 25.39], [4.53, 6.86, 25.4], [-2.3, 3.69, 7.6], [5.1, 8.14, 7.6], [-0.55, 3.84, 7.3], [-3.02, 2.08, 7.3], [-0.01, 4.91, 8.91], [7.39, 6.92, 8.91], [-2.8, 4.82, 9.0], [-0.34, 1.1, 9.0], [-2.38, 3.89, 10.65], [5.02, 7.94, 10.65], [-0.5, 3.8, 10.6], [-2.96, 2.11, 10.6], [-0.0, 4.88, 12.28], [7.4, 6.95, 12.28], [-2.77, 4.83, 12.28], [-0.31, 1.09, 12.28], [-2.38, 3.9, 13.94], [5.03, 7.93, 13.94], [-0.5, 3.78, 13.94], [-2.96, 2.13, 13.94], [-0.0, 4.88, 15.6], [7.4, 6.95, 15.6], [-2.77, 4.83, 15.6], [-0.31, 1.09, 15.6], [-2.38, 3.9, 17.26], [5.03, 7.93, 17.26], [-0.5, 3.78, 17.26], [-2.96, 2.13, 17.26], [-0.0, 4.88, 18.92], [7.4, 6.95, 18.92], [-2.77, 4.83, 18.92], [-0.31, 1.09, 18.92], [-2.38, 3.9, 20.59], [5.03, 7.93, 20.59], [-0.5, 3.78, 20.59], [-2.96, 2.13, 20.59], [-0.02, 4.88, 22.26], [7.38, 6.95, 22.27], [-2.78, 4.83, 22.21], [-0.32, 1.09, 22.21], [-2.43, 3.94, 23.91], [4.98, 7.91, 23.91], [-0.53, 3.79, 23.95], [-2.99, 2.13, 23.95], [0.0, 4.87, 25.59], [7.37, 6.95, 25.6], [-2.91, 4.95, 25.42], [-0.4, 0.98, 25.42], [-1.27, 3.67, 46.46], [-3.64, 4.54, 44.66], [-3.18, 2.02, 42.85], [-1.33, 3.74, 39.37], [-3.69, 4.61, 37.56], [-3.23, 2.09, 35.74], [-1.39, 3.8, 32.36], [-3.77, 4.68, 30.63], [-3.28, 2.19, 28.66], [2.96, 4.51, 46.46], [0.59, 5.38, 44.66], [1.05, 2.87, 42.85], [2.9, 4.59, 39.37], [0.54, 5.45, 37.56], [1.0, 2.93, 35.74], [2.86, 4.68, 32.34], [0.46, 5.52, 30.62], [0.92, 3.03, 28.68], [-8.32, 6.2, 46.46], [-0.82, 1.16, 44.66], [-0.36, 10.47, 42.85], [-8.38, 6.28, 39.37], [-0.87, 1.22, 37.56], [-0.41, 10.54, 35.74], [-8.47, 6.39, 32.35], [-0.95, 1.32, 30.54], [-0.48, 10.58, 28.79], [7.19, 5.36, 46.46], [4.82, 6.23, 44.66], [5.28, 3.71, 42.85], [7.13, 5.43, 39.37], [4.77, 6.3, 37.56], [5.23, 3.78, 35.74], [7.06, 5.55, 32.34], [4.71, 6.38, 30.54], [5.13, 3.84, 28.72], [-4.09, 7.05, 46.46], [-6.46, 7.92, 44.66], [-6.0, 5.4, 42.85], [-4.15, 7.12, 39.37], [3.36, 2.07, 37.56], [-6.05, 5.47, 35.74], [-4.25, 7.2, 32.38], [3.27, 2.16, 30.58], [-6.12, 5.5, 28.78], [4.37, 8.74, 46.46], [2.0, 9.61, 44.66], [2.46, 7.09, 42.85], [4.31, 8.81, 39.37], [1.95, 9.68, 37.56], [2.41, 7.16, 35.74], [4.26, 8.85, 32.37], [1.87, 9.76, 30.68], [2.3, 7.28, 28.79], [0.14, 7.89, 46.46], [-2.23, 8.76, 44.66], [-1.77, 6.25, 42.85], [0.08, 7.97, 39.37], [-2.28, 8.83, 37.56], [-1.82, 6.31, 35.74], [-0.0, 8.03, 32.39], [-2.38, 8.92, 30.65], [-1.92, 6.42, 28.82]], "relaxed_positions_A": [[-2.3, 9.6, 7.6], [-4.77, 8.14, 7.6], [-0.55, 9.75, 7.3], [-3.02, 8.0, 7.3], [-0.01, 10.83, 8.91], [-2.48, 6.92, 8.91], [7.07, 4.82, 9.0], [-0.34, 7.02, 9.0], [-2.38, 9.81, 10.65], [-4.85, 7.94, 10.65], [-0.5, 9.72, 10.6], [-2.96, 8.03, 10.6], [-0.0, 10.79, 12.28], [-2.47, 6.95, 12.28], [7.09, 4.83, 12.28], [-0.31, 7.0, 12.28], [-2.38, 9.82, 13.94], [-4.84, 7.93, 13.94], [-0.5, 9.7, 13.94], [-2.96, 8.05, 13.94], [-0.0, 10.79, 15.6], [-2.47, 6.95, 15.6], [7.09, 4.83, 15.6], [-0.31, 7.0, 15.6], [-2.38, 9.82, 17.26], [-4.84, 7.93, 17.26], [-0.5, 9.7, 17.26], [-2.96, 8.05, 17.26], [-0.0, 10.79, 18.92], [-2.47, 6.95, 18.92], [7.09, 4.83, 18.92], [-0.31, 7.0, 18.92], [-2.38, 9.82, 20.59], [-4.84, 7.93, 20.59], [-0.5, 9.7, 20.59], [-2.96, 8.05, 20.59], [-0.02, 10.79, 22.25], [-2.48, 6.95, 22.26], [7.08, 4.83, 22.22], [-0.32, 7.0, 22.22], [-2.4, 9.84, 23.9], [-4.87, 7.91, 23.9], [-0.51, 9.7, 23.94], [-2.98, 8.04, 23.95], [-0.02, 10.83, 25.56], [-2.47, 6.92, 25.56], [7.01, 4.96, 25.42], [-0.39, 6.87, 25.41], [2.63, 3.69, 7.6], [0.17, 2.23, 7.6], [4.38, 3.84, 7.3], [1.92, 2.08, 7.3], [4.92, 4.91, 8.91], [-7.41, 6.92, 8.91], [2.13, 4.82, 9.0], [-5.27, 7.02, 9.0], [2.55, 3.89, 10.65], [0.09, 2.03, 10.65], [4.44, 3.8, 10.6], [1.97, 2.11, 10.6], [4.93, 4.88, 12.28], [-7.4, 6.95, 12.28], [2.16, 4.83, 12.28], [-5.24, 7.0, 12.28], [2.56, 3.9, 13.94], [0.09, 2.01, 13.94], [4.44, 3.78, 13.94], [1.97, 2.13, 13.94], [4.93, 4.88, 15.6], [-7.4, 6.95, 15.6], [2.16, 4.83, 15.6], [-5.24, 7.0, 15.6], [2.56, 3.9, 17.26], [0.09, 2.01, 17.26], [4.44, 3.78, 17.26], [1.97, 2.13, 17.26], [4.93, 4.88, 18.92], [-7.4, 6.95, 18.92], [2.16, 4.83, 18.92], [-5.24, 7.0, 18.92], [2.56, 3.9, 20.59], [0.09, 2.01, 20.59], [4.44, 3.78, 20.59], [1.97, 2.13, 20.59], [4.92, 4.88, 22.25], [-7.42, 6.95, 22.25], [2.15, 4.83, 22.22], [-5.25, 7.0, 22.22], [2.54, 3.92, 23.89], [0.06, 2.0, 23.9], [4.42, 3.79, 23.94], [1.95, 2.13, 23.94], [4.93, 4.9, 25.57], [-7.43, 6.94, 25.56], [2.08, 4.93, 25.43], [-5.34, 6.9, 25.43], [2.63, 9.6, 7.6], [0.17, 8.14, 7.6], [-5.48, 3.84, 7.3], [1.92, 8.0, 7.3], [-4.95, 4.91, 8.91], [2.46, 6.92, 8.91], [-7.74, 4.82, 9.0], [4.6, 7.02, 9.0], [2.55, 9.81, 10.65], [0.09, 7.94, 10.65], [-5.43, 3.8, 10.6], [1.97, 8.03, 10.6], [-4.94, 4.88, 12.28], [2.46, 6.95, 12.28], [-7.71, 4.83, 12.28], [4.63, 7.0, 12.28], [2.56, 9.82, 13.94], [0.09, 7.93, 13.94], [-5.43, 3.78, 13.94], [1.97, 8.05, 13.94], [-4.94, 4.88, 15.6], [2.46, 6.95, 15.6], [-7.71, 4.83, 15.6], [4.63, 7.0, 15.6], [2.56, 9.82, 17.26], [0.09, 7.93, 17.26], [-5.43, 3.78, 17.26], [1.97, 8.05, 17.26], [-4.94, 4.88, 18.92], [2.46, 6.95, 18.92], [-7.71, 4.83, 18.92], [4.63, 7.0, 18.92], [2.56, 9.82, 20.59], [0.09, 7.93, 20.59], [-5.43, 3.78, 20.59], [1.97, 8.05, 20.59], [-4.95, 4.88, 22.26], [2.45, 6.95, 22.25], [-7.72, 4.83, 22.22], [4.62, 7.0, 22.22], [2.53, 9.84, 23.89], [0.07, 7.9, 23.89], [-5.45, 3.79, 23.94], [1.96, 8.04, 23.94], [-4.97, 4.92, 25.57], [2.45, 6.92, 25.56], [-7.8, 4.96, 25.42], [4.54, 6.88, 25.43], [-2.3, 3.69, 7.6], [5.1, 8.14, 7.6], [-0.55, 3.84, 7.3], [-3.02, 2.08, 7.3], [-0.01, 4.91, 8.91], [7.39, 6.92, 8.91], [-2.8, 4.82, 9.0], [-0.34, 1.1, 9.0], [-2.38, 3.89, 10.65], [5.02, 7.94, 10.65], [-0.5, 3.8, 10.6], [-2.96, 2.11, 10.6], [-0.0, 4.88, 12.28], [7.4, 6.95, 12.28], [-2.77, 4.83, 12.28], [-0.31, 1.09, 12.28], [-2.38, 3.9, 13.94], [5.03, 7.93, 13.94], [-0.5, 3.78, 13.94], [-2.96, 2.13, 13.94], [-0.0, 4.88, 15.6], [7.4, 6.95, 15.6], [-2.77, 4.83, 15.6], [-0.31, 1.09, 15.6], [-2.38, 3.9, 17.26], [5.03, 7.93, 17.26], [-0.5, 3.78, 17.26], [-2.96, 2.13, 17.26], [-0.0, 4.88, 18.92], [7.4, 6.95, 18.92], [-2.77, 4.83, 18.92], [-0.31, 1.09, 18.92], [-2.38, 3.9, 20.59], [5.03, 7.93, 20.59], [-0.5, 3.78, 20.59], [-2.96, 2.13, 20.59], [-0.02, 4.88, 22.26], [7.38, 6.95, 22.26], [-2.79, 4.83, 22.22], [-0.32, 1.09, 22.22], [-2.41, 3.93, 23.9], [5.0, 7.91, 23.9], [-0.52, 3.79, 23.94], [-2.98, 2.13, 23.95], [-0.01, 4.89, 25.57], [7.39, 6.94, 25.58], [-2.88, 4.94, 25.44], [-0.39, 0.99, 25.44], [-1.29, 3.67, 46.5], [-3.66, 4.53, 44.69], [-3.2, 2.02, 42.88], [-1.35, 3.74, 39.41], [-3.71, 4.6, 37.59], [-3.25, 2.08, 35.78], [-1.4, 3.79, 32.32], [-3.78, 4.68, 30.56], [-3.32, 2.2, 28.64], [2.94, 4.51, 46.5], [0.57, 5.38, 44.69], [1.03, 2.86, 42.88], [2.88, 4.59, 39.41], [0.52, 5.45, 37.59], [0.98, 2.93, 35.78], [2.86, 4.67, 32.31], [0.46, 5.51, 30.54], [0.93, 3.04, 28.63], [-8.34, 6.2, 46.5], [-0.84, 1.15, 44.69], [-0.38, 10.47, 42.88], [-8.4, 6.28, 39.41], [-0.89, 1.22, 37.59], [-0.43, 10.53, 35.78], [-8.48, 6.39, 32.32], [-0.95, 1.33, 30.44], [-0.5, 10.56, 28.75], [7.17, 5.36, 46.5], [4.8, 6.22, 44.69], [5.26, 3.71, 42.88], [7.11, 5.43, 39.41], [4.75, 6.29, 37.59], [5.21, 3.77, 35.78], [7.06, 5.54, 32.3], [4.71, 6.37, 30.45], [5.15, 3.82, 28.68], [-4.11, 7.05, 46.5], [-6.48, 7.91, 44.69], [-6.02, 5.4, 42.88], [-4.17, 7.12, 39.41], [3.34, 2.07, 37.59], [-6.07, 5.46, 35.78], [-4.27, 7.2, 32.36], [3.26, 2.15, 30.5], [-6.15, 5.51, 28.76], [4.35, 8.74, 46.5], [1.98, 9.6, 44.69], [2.44, 7.09, 42.88], [4.29, 8.81, 39.41], [1.93, 9.67, 37.59], [2.39, 7.15, 35.78], [4.26, 8.83, 32.34], [1.86, 9.75, 30.6], [2.29, 7.28, 28.75], [0.12, 7.89, 46.5], [-2.25, 8.76, 44.69], [-1.79, 6.24, 42.88], [0.06, 7.97, 39.41], [-2.3, 8.83, 37.59], [-1.84, 6.31, 35.78], [0.0, 8.02, 32.38], [-2.37, 8.9, 30.59], [-1.92, 6.41, 28.79]], "largest_force_eV_per_A": 0.028}, "notes_on_the_results": {"warnings": ["Alone, the slab of ScAlN₂ has states deep in its gap, as a face that isn't fully reconstructed does. Its bare levels, the dipole and the work may therefore be far from a real surface's, and so may the line-up where the crystals hardly bond."]}, "run_times": ["structure search with the learned potential PET-MAD and D3 (255 atoms): 744 s on 16 vCPUs (AMD EPYC).", "r²SCAN+rVV10 potentials and edges of a bulk crystal in our DFT code, 2 runs (3 to 8 atoms): 3 to 4 s each on 16 vCPUs (AMD EPYC).", "HSE06 band edges of a bulk crystal in our DFT code, 2 runs (3 to 8 atoms): 5 s each on 16 vCPUs (AMD EPYC).", "r²SCAN+rVV10 relaxation of a slab in our DFT code, 5 runs (63 to 255 atoms): 88 to 2,036 s each on 16 vCPUs (Intel Xeon).", "r²SCAN+rVV10 single point of a slab in our DFT code, 5 runs (63 to 255 atoms): 56 to 763 s each on 16 vCPUs (Intel Xeon)."]}